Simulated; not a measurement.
{"material": "P-42₁m AgYTe₂(001) on P4₁2₁2 SiO₂(001)", "family": "junctions of semiconductors and insulators", "design": {"substrate": "SiO2 P4_12_12", "film": "AgYTe2", "fit": 1}, "method": "One abrupt interface between two stoichiometric slabs in vacuum, at 0 K, with the film strained to the substrate. Indices are on the axes of each space group's standard setting. Each crystal was relaxed beforehand in r²SCAN+rVV10 in VASP. The learned potential PET-MAD ranked its faces and endings, and with D3 chose the arrangement, and but for magnetic metals and some other magnets set the film's thinning and inner displacements and each slab's far face, which DFT holds as they are. r²SCAN+rVV10 in our DFT code (PAW, 480 eV, dipole correction) relaxed up to 6 Å on each side of the interface, and the same atoms of each slab alone, for up to three pairs of endings. The values are those of the pair with the highest work of separation less the cost of its two cuts, which is the potential's less what the bare slabs gain in DFT. That pair's bare substrate is then looked up in a table, made once beforehand, of the slabs that this library's calculations relaxed for the same cut of that face. The lowest in the same cell and on the same k-mesh is taken, unless one on another mesh, or in a smaller cell that tiles this one, is clearly lower. Any with more paired anions is passed over. The table's slab is run as it stands, in this cell and on this k-mesh, and here it's 0.98 J/m² lower than the search's own. So the work of separation, the substrate's bare levels and the dipole are that slab's. The bare film is the search's own, and may not be its lowest. The field that carries the joined cell's band edges to the interface is still fitted with the search's own slab. Band edges are those of the unstrained bulk crystals in HSE06, plus any spin–orbit shift, lined up by the atoms' potentials in each slab's middle, and followed to the interface along any field there. The spin–orbit shifts of AgYTe₂ are from r²SCAN in VASP.", "check_against_measurements": {"summary": "The valence offsets were compared with published measurements on 103 pairs, whatever face was measured, and the conduction offsets on 40, many of them derived from measured gaps. They were 0.91 and 0.93 eV off (root mean square). Half of the valence offsets were within 0.38 eV, but 19 missed by over 1 eV, and the worst by 3.9 eV. Sorted afterwards, those with a face that is said to be made neutral by a partly filled plane, or with a warning of a field, did no better than predicting no change, and those with a gap of over 6 eV were about 1.2 eV off. The work and the dipole are unchecked. About a fifth of the library was added after this comparison: most of its magnets, ordered alloys and semimetals, every crystal of over 24 atoms, and those with Pr, Nd or a noble gas.", "properties": {"valence offset": {"bar": "missed, with a mean error in a change of 0.92 eV, against a bar of 0.35 and 1.76 for predicting no change", "least_change_taken_as_resolved": "0.95 eV"}, "conduction offset": {"bar": "missed, with a mean error in a change of 0.70 eV, against a bar of 0.35 and 1.42 for predicting no change", "least_change_taken_as_resolved": "0.95 eV"}}}, "warnings": ["Nothing tests how far the two crystals would react in time, or whether this interface could be grown. Other faces, endings or oxygen contents can give very different values."], "caution": "Some of these results are doubtful; see the notes after them.", "substrate": {"formula": "SiO2", "space_group": "P4_12_12", "lattice_lengths_A": [4.954, 4.954, 6.855], "face": "(001)", "cells_in_the_ending": 1, "outer_planes_before_relaxing": "O, Si at 1.3 Å, O at 1.7 Å, O at 2.5 Å", "on_the_relaxed_bare_face": "each element's outermost atom lies at a depth of 0.0 Å for O and 1.2 Å for Si", "hse06_gap_eV": 7.56, "r2scan_rvv10_gap_without_spin_orbit_coupling_eV": 6.27, "spin_orbit_coupling_included": false, "bare_ionisation_energy_eV": 9.43, "bare_electron_affinity_eV": 1.87}, "film": {"formula": "AgYTe2", "space_group": "P-42_1m", "lattice_lengths_A": [7.124, 7.124, 4.634], "face": "(001)", "cells_in_the_ending": 1, "outer_planes_before_relaxing": "Te₂, Y at 0.4 Å, Ag₂ at 1.3 Å, Y at 2.3 Å", "on_the_relaxed_bare_face": "each element's outermost atom lies at a depth of 0.0 Å for Te, 0.9 Å for Y and 1.4 Å for Ag", "note": "The lattice lengths are the unstrained crystal's, and the bare levels the strained film's.", "hse06_gap_eV": 1.42, "r2scan_rvv10_gap_without_spin_orbit_coupling_eV": 1.08, "spin_orbit_coupling_included": true, "bare_ionisation_energy_eV": 5.11, "bare_electron_affinity_eV": 3.69}, "fit": "1 cell of AgYTe₂(001) on 2 of SiO₂(001), with [100] along [110], in 49.1 Å² and 106 atoms; the film is strained by −1.7% and −1.7% in the plane and +2.0% along its normal", "values": {"valence_offset_eV": 4.01, "conduction_offset_eV": -2.12, "work_of_separation_J_per_m2": 0.57, "shortest_distance_across_A": 2.06, "interface_dipole_eV": -0.3, "alignment": "straddling (type I), with the lower conduction edge in AgYTe₂ and the higher valence edge in AgYTe₂"}, "standard_errors": {}, "definitions": {"valence_offset_eV": "The film's valence edge less the substrate's.", "conduction_offset_eV": "The film's conduction edge less the substrate's.", "work_of_separation_J_per_m2": "The energy to part the interface into two relaxed slabs, with the film still strained.", "shortest_distance_across_A": "The shortest distance between an atom of the substrate and one of the film.", "interface_dipole_eV": "How far joining raises the film's levels against the substrate's, from where a common vacuum level puts them."}, "search": ["the learned potential PET-MAD, with D3's dispersion, relaxed 32 placings of 2 pairs of endings, and has a work of separation of 1.54 J/m² for this one, against its own bare slabs", "SiO₂ ends, before relaxing and in one cell of its face, in O, Si at 1.3 Å, O at 1.7 Å, O at 2.5 Å", "AgYTe₂ ends, before relaxing and in one cell of its face, in Te₂, Y at 0.4 Å, Ag₂ at 1.3 Å, Y at 2.3 Å"], "other_endings": ["with SiO₂ ending in O, Si at 0.4 Å, O at 0.9 Å, O at 1.7 Å, the search's own cells rank 0.17 J/m² behind in the same DFT, and that pair was taken no further"], "bonding": "shortest distance across 2.06 Å (Y–O, the film's atom first); contacts within 1.17 times their covalent radii and 0.7 Å of both atoms' shortest: Y–O 2.0 per nm² at 2.06 Å, Te–Si 2.0 per nm² at 2.56 Å", "structure": {"cell_A": [[4.954, 4.954, 0.0], [-4.954, 4.954, 0.0], [0.0, 0.0, 56.0]], "symbols": "O Si O O Si O O Si O O Si O O Si O O Si O O Si O O Si O O Si O O Si O O Si O O Si O O Si O O Si O O Si O O Si O O Si O O Si O O Si O O Si O O Si O O Si O Te Te Y Ag Ag Y Te Te Te Te Y Ag Ag Y Te Te Te Te Y Ag Ag Y Te Te Te Te Y Ag Ag Y Te Te Te Te Y Ag Ag Y Te Te", "substrate_atoms": 66, "positions_from_the_learned_potential_A": [[-1.91, 6.25, 7.02], [-3.05, 5.9, 7.94], [1.26, 4.46, 8.24], [1.22, 1.94, 9.01], [1.5, 3.45, 9.49], [3.04, 3.63, 9.96], [0.56, 3.79, 10.75], [3.99, 3.99, 11.22], [-1.18, 5.52, 11.66], [-1.3, 8.0, 12.48], [-1.51, 6.47, 12.93], [-3.05, 6.26, 13.38], [-0.57, 6.13, 14.2], [0.96, 0.96, 14.65], [1.17, 4.38, 15.1], [1.3, 1.91, 15.91], [1.51, 3.44, 16.36], [3.05, 3.65, 16.81], [0.57, 3.78, 17.62], [3.99, 3.99, 18.07], [-1.17, 5.52, 18.52], [-1.3, 8.0, 19.34], [-1.51, 6.47, 19.79], [-3.03, 6.3, 20.32], [-0.53, 6.07, 21.04], [0.91, 1.03, 21.53], [1.31, 4.38, 22.08], [1.25, 1.89, 22.86], [1.38, 3.42, 23.39], [2.76, 3.53, 24.25], [0.25, 3.85, 24.45], [-0.91, 7.71, 24.83], [-0.97, 6.16, 24.43], [3.04, 6.25, 7.02], [1.91, 5.9, 7.94], [-3.69, 4.46, 8.24], [1.22, 6.89, 9.01], [-3.45, 3.45, 9.49], [-1.91, 3.63, 9.96], [0.56, 8.74, 10.75], [-0.97, 3.99, 11.22], [3.77, 5.52, 11.66], [-1.3, 3.05, 12.48], [-1.51, 1.51, 12.93], [1.91, 6.26, 13.38], [-0.57, 1.17, 14.2], [0.96, 5.92, 14.65], [-3.78, 4.38, 15.1], [1.3, 6.86, 15.91], [-3.44, 3.44, 16.36], [-1.91, 3.65, 16.81], [0.57, 8.73, 17.62], [-0.96, 3.99, 18.07], [3.78, 5.52, 18.52], [-1.3, 3.05, 19.34], [-1.51, 1.51, 19.79], [1.91, 6.13, 20.16], [-0.61, 1.33, 21.09], [1.01, 5.85, 21.47], [-4.04, 4.4, 21.84], [1.45, 6.88, 22.62], [1.41, 8.42, 23.05], [-2.1, 3.99, 23.46], [0.39, 8.5, 24.32], [-1.19, 4.57, 24.65], [-1.85, 4.25, 26.06], [-2.31, 4.75, 48.98], [2.65, 5.45, 48.98], [-2.31, 7.58, 48.08], [-4.78, 5.1, 47.57], [0.17, 5.11, 47.58], [-2.31, 2.63, 46.78], [-0.22, 7.58, 46.06], [0.55, 2.63, 46.06], [-2.31, 4.61, 44.2], [2.64, 5.59, 44.2], [-2.31, 7.58, 43.77], [-4.79, 5.11, 42.84], [0.17, 5.1, 42.84], [-2.31, 2.63, 41.9], [-0.32, 7.58, 41.47], [0.66, 2.63, 41.47], [-2.31, 4.61, 39.48], [2.64, 5.59, 39.48], [-2.31, 7.58, 39.05], [-4.79, 5.11, 38.11], [0.17, 5.1, 38.11], [-2.31, 2.63, 37.17], [-0.32, 7.58, 36.74], [0.66, 2.63, 36.74], [-2.31, 4.61, 34.75], [2.64, 5.59, 34.75], [-2.31, 7.58, 34.32], [-4.79, 5.11, 33.38], [0.17, 5.1, 33.38], [-2.31, 2.63, 32.44], [-0.32, 7.6, 32.04], [0.65, 2.64, 32.05], [-2.29, 4.7, 30.12], [2.62, 5.69, 29.95], [2.6, 2.71, 29.64], [0.16, 0.17, 28.71], [0.2, 4.97, 28.71], [-2.13, 3.01, 27.68], [-0.28, 7.6, 27.32], [0.78, 2.51, 27.35]], "relaxed_positions_A": [[-1.91, 6.25, 7.02], [-3.05, 5.9, 7.94], [1.26, 4.46, 8.24], [1.22, 1.94, 9.01], [1.5, 3.45, 9.49], [3.04, 3.63, 9.96], [0.56, 3.79, 10.75], [3.99, 3.99, 11.22], [-1.18, 5.52, 11.66], [-1.3, 8.0, 12.48], [-1.51, 6.47, 12.93], [-3.05, 6.26, 13.38], [-0.57, 6.13, 14.2], [0.96, 0.96, 14.65], [1.17, 4.38, 15.1], [1.3, 1.91, 15.91], [1.51, 3.44, 16.36], [3.05, 3.65, 16.81], [0.57, 3.78, 17.62], [3.99, 3.99, 18.07], [-1.17, 5.52, 18.52], [-1.3, 8.0, 19.34], [-1.51, 6.47, 19.79], [-3.03, 6.3, 20.31], [-0.53, 6.07, 21.03], [0.91, 1.02, 21.52], [1.32, 4.37, 22.06], [1.25, 1.89, 22.85], [1.39, 3.42, 23.38], [2.77, 3.54, 24.23], [0.25, 3.86, 24.42], [-0.9, 7.71, 24.83], [-0.97, 6.17, 24.41], [3.04, 6.25, 7.02], [1.91, 5.9, 7.94], [-3.69, 4.46, 8.24], [1.22, 6.89, 9.01], [-3.45, 3.45, 9.49], [-1.91, 3.63, 9.96], [0.56, 8.74, 10.75], [-0.97, 3.99, 11.22], [3.77, 5.52, 11.66], [-1.3, 3.05, 12.48], [-1.51, 1.51, 12.93], [1.91, 6.26, 13.38], [-0.57, 1.17, 14.2], [0.96, 5.92, 14.65], [-3.78, 4.38, 15.1], [1.3, 6.86, 15.91], [-3.44, 3.44, 16.36], [-1.91, 3.65, 16.81], [0.57, 8.73, 17.62], [-0.96, 3.99, 18.07], [3.78, 5.52, 18.52], [-1.3, 3.05, 19.34], [-1.51, 1.51, 19.79], [1.9, 6.14, 20.15], [-0.61, 1.32, 21.09], [1.01, 5.85, 21.46], [-4.03, 4.39, 21.83], [1.46, 6.88, 22.62], [1.42, 8.42, 23.05], [-2.09, 4.0, 23.43], [0.4, 8.5, 24.3], [-1.19, 4.57, 24.64], [-1.86, 4.23, 26.05], [-2.31, 4.78, 49.0], [2.65, 5.48, 49.0], [-2.31, 7.61, 48.1], [-4.79, 5.13, 47.59], [0.17, 5.13, 47.6], [-2.31, 2.65, 46.79], [-0.22, 7.61, 46.08], [0.55, 2.65, 46.08], [-2.31, 4.64, 44.22], [2.64, 5.62, 44.22], [-2.31, 7.61, 43.79], [-4.79, 5.13, 42.85], [0.16, 5.13, 42.85], [-2.31, 2.65, 41.91], [-0.32, 7.61, 41.49], [0.65, 2.66, 41.49], [-2.31, 4.64, 39.49], [2.64, 5.62, 39.49], [-2.31, 7.61, 39.06], [-4.79, 5.13, 38.13], [0.16, 5.13, 38.13], [-2.31, 2.65, 37.19], [-0.32, 7.61, 36.76], [0.65, 2.66, 36.76], [-2.31, 4.64, 34.76], [2.64, 5.62, 34.77], [-2.31, 7.61, 34.34], [-4.79, 5.13, 33.4], [0.16, 5.13, 33.4], [-2.31, 2.65, 32.46], [-0.32, 7.63, 32.02], [0.65, 2.65, 32.05], [-2.27, 4.72, 30.12], [2.61, 5.71, 29.96], [2.58, 2.72, 29.63], [0.16, 0.17, 28.74], [0.24, 4.91, 28.7], [-2.15, 3.01, 27.68], [-0.28, 7.6, 27.31], [0.77, 2.47, 27.31]], "largest_force_eV_per_A": 0.078}, "notes_on_the_results": {"warnings": ["The joined cell has rearranged, moving an atom of O in SiO₂ by 2.6 Å, and another search could end elsewhere.", "Alone, the slab of SiO₂ has rearranged, moving an atom of O by 2.6 Å. Its bare levels are that slab's, and the work is measured against it.", "The method joins the film to the table's slab again only where under 0.5 J/m² of work is left, so this joined cell is the search's own, and may not be the lowest. A lower one would have a higher work, and could have another line-up and dipole.", "The comparison with measurements had each search's own bare slabs and joined cell, so it doesn't test a work that is found this way."]}, "run_times": ["structure search with the learned potential PET-MAD and D3 (106 atoms): 279 s on 16 vCPUs (AMD EPYC).", "r²SCAN+rVV10 potentials and edges of a bulk crystal in our DFT code, 2 runs (8 to 12 atoms): 4 to 6 s each on 16 vCPUs (AMD EPYC).", "HSE06 band edges of a bulk crystal in our DFT code, 2 runs (8 to 12 atoms): 8 to 19 s each on 16 vCPUs (AMD EPYC).", "r²SCAN+rVV10 relaxation of a slab in our DFT code, 5 runs (40 to 106 atoms): 30 to 147 s each on 16 vCPUs (AMD EPYC, Intel Xeon).", "r²SCAN+rVV10 single point of a slab in our DFT code, 5 runs (40 to 106 atoms): 27 to 149 s each on 16 vCPUs (AMD EPYC, Intel Xeon).", "r²SCAN+rVV10 single point of the table's slab in our DFT code (66 atoms): 57 s on 16 vCPUs (Intel Xeon).", "HSE06 band edges of SiO₂, at listed points and over the zone, in our DFT code (12 atoms): 13 s on 16 vCPUs (AMD EPYC).", "HSE06 band edges of AgYTe₂, at listed points and over the zone, in our DFT code (8 atoms): 19 s on 16 vCPUs (AMD EPYC)."]}